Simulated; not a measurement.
{"series": "Paramagnetic pairs with W on a site of Hf in Hf₀.₅Zr₀.₅O₂ in hafnia's polar orthorhombic form, with Hf and Zr in alternate (001) planes, at the charge -3", "what_changes": "its partner (a small v is a vacancy)", "about": "These values are gathered from the members' own records, and the series may have further members that aren't given here. A pair of members is compared in the methods that have both. The methods disagree on it if two put it in opposite orders, each by more than any stated margin, and it's otherwise too close to tell if one is within that margin. Signs are counted likewise. A percentage is null where the mean size is within the margin. Agreement between methods doesn't show that they're right.", "quantities": [{"quantity": "the principal hyperfine coupling of ¹⁷⁷Hf, for the shell and along the axis where it's largest in HSE06, in MHz", "methods_and_checks": ["These are calculated by DFT in VASP, in HSE06, a dielectric-dependent PBE0, r²SCAN and PBEsol, all at HSE06's static structure, with no spin–orbit coupling. Even in the hybrids, a small isotropic part can be off by tens of per cent or more for that reason, as each record's tests on radicals show. Each cell has one k-point. For the same spin density a coupling goes as 1/S. Against measured couplings, HSE06's median error in size was 7% for nuclei other than transition-metal guests' own, which passed our check, and 39% for those, which missed it: d³ and d⁵ ions were too small, and the d⁷ and d⁸ ions of Co, Ni and Cu too large."], "members": [{"member": "Al_Zr, S = 1", "note": "a small coupling of Zr is rough; the PAW file's error in its metal's a is large", "HSE06": 5.83, "DD-PBE0": 6.16, "r²SCAN": 5.02, "PBEsol": 8.4}, {"member": "La_Zr, S = 1", "note": "a small coupling of Zr is rough; the PAW file's error in its metal's a is large", "HSE06": -3.58, "DD-PBE0": -3.47, "r²SCAN": -3.71, "PBEsol": -2.33}, {"member": "v_Hf, S = 1/2", "note": "a small coupling of Zr is rough; the PAW file's error in its metal's a is large", "HSE06": 3.3, "DD-PBE0": 3.32, "r²SCAN": 3.15, "PBEsol": 2.81}, {"member": "v_Zr, S = 1/2", "note": "a small coupling of Zr is rough; the PAW file's error in its metal's a is large", "HSE06": 4.44, "DD-PBE0": 4.53, "r²SCAN": 4.23, "PBEsol": 4.58}], "agreement": {"margin": 1.0, "all methods": {"on_each_member's_sign": {"agree": 4, "disagree": 0}, "on_each_pair's_order": {"agree": 5, "disagree": 0, "too_close_to_tell": 1}}, "DD-PBE0 against HSE06": {"on_each_member's_sign": {"agree": 4, "disagree": 0}, "on_each_pair's_order": {"agree": 6, "disagree": 0}, "mean_difference": 0.137, "mean_absolute_difference_as_percent_of_the_mean_size": 3.2, "mean_absolute_difference_in_changes_between_members_as_percent_of_their_mean_size": 3.2}, "r²SCAN against HSE06": {"on_each_member's_sign": {"agree": 4, "disagree": 0}, "on_each_pair's_order": {"agree": 5, "disagree": 0, "too_close_to_tell": 1}, "mean_difference": -0.325, "mean_absolute_difference_as_percent_of_the_mean_size": 7.6, "mean_absolute_difference_in_changes_between_members_as_percent_of_their_mean_size": 7.2}, "PBEsol against HSE06": {"on_each_member's_sign": {"agree": 4, "disagree": 0}, "on_each_pair's_order": {"agree": 6, "disagree": 0}, "mean_difference": 0.868, "mean_absolute_difference_as_percent_of_the_mean_size": 25.9, "mean_absolute_difference_in_changes_between_members_as_percent_of_their_mean_size": 35.0}}}, {"quantity": "the principal hyperfine coupling of ¹⁷O, for the shell and along the axis where it's largest in HSE06, in MHz", "methods_and_checks": ["These are calculated by DFT in VASP, in HSE06, a dielectric-dependent PBE0, r²SCAN and PBEsol, all at HSE06's static structure, with no spin–orbit coupling. Even in the hybrids, a small isotropic part can be off by tens of per cent or more for that reason, as each record's tests on radicals show. Each cell has one k-point. For the same spin density a coupling goes as 1/S. Against measured couplings, HSE06's median error in size was 7% for nuclei other than transition-metal guests' own, which passed our check, and 39% for those, which missed it: d³ and d⁵ ions were too small, and the d⁷ and d⁸ ions of Co, Ni and Cu too large."], "members": [{"member": "Al_Zr, S = 1", "note": "a small coupling of Zr is rough; the PAW file's error in its metal's a is large", "HSE06": -13.9, "DD-PBE0": -14.0, "r²SCAN": -18.7, "PBEsol": -13.8}, {"member": "La_Zr, S = 1", "note": "a small coupling of Zr is rough; the PAW file's error in its metal's a is large", "HSE06": -8.5, "DD-PBE0": -8.53, "r²SCAN": -11.8, "PBEsol": -8.21}, {"member": "v_Hf, S = 1/2", "note": "a small coupling of Zr is rough; the PAW file's error in its metal's a is large", "HSE06": -26.9, "DD-PBE0": -26.1, "r²SCAN": -29.2, "PBEsol": -20.8}, {"member": "v_Zr, S = 1/2", "note": "a small coupling of Zr is rough; the PAW file's error in its metal's a is large", "HSE06": -17.9, "DD-PBE0": -17.7, "r²SCAN": -23.0, "PBEsol": -15.3}], "agreement": {"margin": 1.0, "all methods": {"on_each_member's_sign": {"agree": 4, "disagree": 0}, "on_each_pair's_order": {"agree": 6, "disagree": 0}}, "DD-PBE0 against HSE06": {"on_each_member's_sign": {"agree": 4, "disagree": 0}, "on_each_pair's_order": {"agree": 6, "disagree": 0}, "mean_difference": 0.217, "mean_absolute_difference_as_percent_of_the_mean_size": 1.7, "mean_absolute_difference_in_changes_between_members_as_percent_of_their_mean_size": 4.9}, "r²SCAN against HSE06": {"on_each_member's_sign": {"agree": 4, "disagree": 0}, "on_each_pair's_order": {"agree": 6, "disagree": 0}, "mean_difference": -3.88, "mean_absolute_difference_as_percent_of_the_mean_size": 23.1, "mean_absolute_difference_in_changes_between_members_as_percent_of_their_mean_size": 16.7}, "PBEsol against HSE06": {"on_each_member's_sign": {"agree": 4, "disagree": 0}, "on_each_pair's_order": {"agree": 6, "disagree": 0}, "mean_difference": 2.27, "mean_absolute_difference_as_percent_of_the_mean_size": 13.5, "mean_absolute_difference_in_changes_between_members_as_percent_of_their_mean_size": 34.3}}}, {"quantity": "the principal hyperfine coupling of ⁹¹Zr, for the shell and along the axis where it's largest in HSE06, in MHz", "methods_and_checks": ["These are calculated by DFT in VASP, in HSE06, a dielectric-dependent PBE0, r²SCAN and PBEsol, all at HSE06's static structure, with no spin–orbit coupling. Even in the hybrids, a small isotropic part can be off by tens of per cent or more for that reason, as each record's tests on radicals show. Each cell has one k-point. For the same spin density a coupling goes as 1/S. Against measured couplings, HSE06's median error in size was 7% for nuclei other than transition-metal guests' own, which passed our check, and 39% for those, which missed it: d³ and d⁵ ions were too small, and the d⁷ and d⁸ ions of Co, Ni and Cu too large."], "members": [{"member": "Al_Zr, S = 1", "note": "a small coupling of Zr is rough; the PAW file's error in its metal's a is large", "HSE06": -7.76, "DD-PBE0": -8.16, "r²SCAN": -6.68, "PBEsol": -8.2}, {"member": "La_Zr, S = 1", "note": "a small coupling of Zr is rough; the PAW file's error in its metal's a is large", "HSE06": -8.74, "DD-PBE0": -8.87, "r²SCAN": -7.84, "PBEsol": -9.93}, {"member": "v_Hf, S = 1/2", "note": "a small coupling of Zr is rough; the PAW file's error in its metal's a is large", "HSE06": -8.52, "DD-PBE0": -8.91, "r²SCAN": -6.96, "PBEsol": -8.03}, {"member": "v_Zr, S = 1/2", "note": "a small coupling of Zr is rough; the PAW file's error in its metal's a is large", "HSE06": -14.3, "DD-PBE0": -15.2, "r²SCAN": -13.7, "PBEsol": -17.6}], "agreement": {"margin": 1.0, "all methods": {"on_each_member's_sign": {"agree": 4, "disagree": 0}, "on_each_pair's_order": {"agree": 3, "disagree": 0, "too_close_to_tell": 3}}, "DD-PBE0 against HSE06": {"on_each_member's_sign": {"agree": 4, "disagree": 0}, "on_each_pair's_order": {"agree": 3, "disagree": 0, "too_close_to_tell": 3}, "mean_difference": -0.455, "mean_absolute_difference_as_percent_of_the_mean_size": 4.6, "mean_absolute_difference_in_changes_between_members_as_percent_of_their_mean_size": 11.7}, "r²SCAN against HSE06": {"on_each_member's_sign": {"agree": 4, "disagree": 0}, "on_each_pair's_order": {"agree": 3, "disagree": 0, "too_close_to_tell": 3}, "mean_difference": 1.04, "mean_absolute_difference_as_percent_of_the_mean_size": 10.5, "mean_absolute_difference_in_changes_between_members_as_percent_of_their_mean_size": 15.4}, "PBEsol against HSE06": {"on_each_member's_sign": {"agree": 4, "disagree": 0}, "on_each_pair's_order": {"agree": 3, "disagree": 0, "too_close_to_tell": 3}, "mean_difference": -1.11, "mean_absolute_difference_as_percent_of_the_mean_size": 13.8, "mean_absolute_difference_in_changes_between_members_as_percent_of_their_mean_size": 61.1}}}]}